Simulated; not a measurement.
{"series": "The ideal strength of bcc crystals in compression along [1 1 0]", "what_changes": "the crystal", "about": "These values are gathered from the members' own records, and the series may have further members that aren't given here. A pair of members is compared in the methods that have both. The methods disagree on it if two put it in opposite orders, each by more than any stated margin, and it's otherwise too close to tell if one is within that margin. Signs are counted likewise. A percentage is null where the mean size is within the margin. Agreement between methods doesn't show that they're right.", "quantities": [{"quantity": "the peak stress, in GPa", "methods_and_checks": ["The ideal strength is the first peak of the true stress against the engineering strain, along a path that keeps the cell's periodicity and the symmetry that the load leaves. It is an upper bound for a crystal with no defects, and real ones usually fail far below it. Each functional followed its own path in VASP 6.6.1 (a patched build). Values of this sort haven't been checked against measurements."], "members": [{"member": "bcc Mo", "r2SCAN": 32.0, "PBEsol": 32.5, "RPBE": 29.4}, {"member": "bcc Ta", "r2SCAN": 12.9, "PBEsol": 14.3, "RPBE": 12.4}, {"member": "bcc W", "r2SCAN": 39.5, "PBEsol": 38.6, "RPBE": 35.5}], "agreement": {"margin": 0.2, "all methods": {"on_each_member's_sign": {"agree": 3, "disagree": 0}, "on_each_pair's_order": {"agree": 3, "disagree": 0}}, "PBEsol against r2SCAN": {"on_each_member's_sign": {"agree": 3, "disagree": 0}, "on_each_pair's_order": {"agree": 3, "disagree": 0}, "mean_difference": 0.333, "mean_absolute_difference_as_percent_of_the_mean_size": 3.3, "mean_absolute_difference_in_changes_between_members_as_percent_of_their_mean_size": 8.6}, "RPBE against r2SCAN": {"on_each_member's_sign": {"agree": 3, "disagree": 0}, "on_each_pair's_order": {"agree": 3, "disagree": 0}, "mean_difference": -2.37, "mean_absolute_difference_as_percent_of_the_mean_size": 8.4, "mean_absolute_difference_in_changes_between_members_as_percent_of_their_mean_size": 13.2}}}, {"quantity": "the strain at the peak, in per cent", "methods_and_checks": ["The ideal strength is the first peak of the true stress against the engineering strain, along a path that keeps the cell's periodicity and the symmetry that the load leaves. It is an upper bound for a crystal with no defects, and real ones usually fail far below it. Each functional followed its own path in VASP 6.6.1 (a patched build). Values of this sort haven't been checked against measurements."], "members": [{"member": "bcc Mo", "r2SCAN": 12.0, "PBEsol": 12.0, "RPBE": 12.0}, {"member": "bcc Ta", "r2SCAN": 11.2, "PBEsol": 11.2, "RPBE": 10.9}, {"member": "bcc W", "r2SCAN": 11.2, "PBEsol": 11.2, "RPBE": 11.1}], "agreement": {"margin": 2.0, "all methods": {"on_each_member's_sign": {"agree": 3, "disagree": 0}, "on_each_pair's_order": {"agree": 0, "disagree": 0, "too_close_to_tell": 3}}, "PBEsol against r2SCAN": {"on_each_member's_sign": {"agree": 3, "disagree": 0}, "on_each_pair's_order": {"agree": 0, "disagree": 0, "too_close_to_tell": 3}, "mean_difference": 0.0, "mean_absolute_difference_as_percent_of_the_mean_size": 0.0, "mean_absolute_difference_in_changes_between_members_as_percent_of_their_mean_size": null}, "RPBE against r2SCAN": {"on_each_member's_sign": {"agree": 3, "disagree": 0}, "on_each_pair's_order": {"agree": 0, "disagree": 0, "too_close_to_tell": 3}, "mean_difference": -0.133, "mean_absolute_difference_as_percent_of_the_mean_size": 1.2, "mean_absolute_difference_in_changes_between_members_as_percent_of_their_mean_size": null}}}]}